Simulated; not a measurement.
{"formula": "Sc2Mn3", "space_group": "Cmce", "property": "altermagnetism and spin splitting", "method": {"name": "r²SCAN", "program": "dft", "known_error": "Its classing of a given order agreed with a second analysis for all 137 antiferromagnets in our tests, so it is as sure as the calculated order and structure."}, "notes": ["The remaining notes are on the crystal's structure and ground state.", "r²SCAN can give a metal moments that are too large, or that the real one lacks, and can choose the wrong order.", "r²SCAN's large moments on Mn made several metals' volumes over 5% too large in our tests."], "structure": {"cell": {"a": 5.444, "b": 9.336, "c": 7.208}, "sites": [["Sc", "8f", 0, 0.1615, 0.402], ["Mn", "4a", 0, 0, 0], ["Mn", "8e", 0.25, 0.4085, 0.25]], "relaxed_in": "r²SCAN", "starting_structure": "a guess, made by putting other elements into a known structure and scaling its cell"}, "values": {"is_altermagnet": false, "largest_spin_moment_within_a_sphere_μB": 3.25, "best_other_order_less_best_altermagnet_meV_per_magnetic_atom": -138}, "ground_state": {"method": "r²SCAN", "program": "dft", "energy_above_hull_meV_per_atom": 150, "magnetic_order": "antiferromagnetic"}, "notes_on_the_results": {"notes": ["In the calculated order, spins are opposed in all of the Mn1–Mn2 pairs at 2.41 Å and in none of the Mn2–Mn2 pairs at 2.72 Å. An element's sites are numbered as they come in the structure. The real crystal's pattern can be another.", "It isn't an altermagnet, since a translation takes one spin's atoms to the other's, which makes the two spins' bands the same at every k-point. Of the orders that were searched, the best altermagnet lies 138 meV per Mn higher. That compares the best order of each sort on the structure and k-points of the search's rougher runs, and so leaves out what each gains by relaxing."]}}